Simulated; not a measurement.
{"series": "Core-level shifts of the host's atoms around a guest on a site of Cu in cuprite Cu₂O", "what_changes": "the guest and the charge, and with them at times the shape or the kind of site", "about": "These values are gathered from the members' own records, and the series may have further members that aren't given here. A pair of members is compared in the methods that have both. The methods disagree on it if two put it in opposite orders, each by more than any stated margin, and it's otherwise too close to tell if one is within that margin. Signs are counted likewise. A percentage is null where the mean size is within the margin. Agreement between methods doesn't show that they're right.", "quantities": [{"quantity": "the Cu 2p shift of the defect's own Cu, or else of the one whose bonds it changes most, or if our count of bonds finds none, of the one within 5.5 Å that has the largest initial-state shift, against its own site in the perfect crystal (or, if it's on none, the mean of the sites), in eV", "methods_and_checks": ["Each is a ΔSCF shift in VASP, with a whole core hole, on r²SCAN's structure in a cell of 120 sites, and is positive for a higher binding energy. A small v is a vacancy. This method missed its lab check: r²SCAN's shifts of hosts' atoms were a mean 56% off those measured for the same bonds at surfaces, at interfaces and in films, mostly too large at charged defects and too small at neutral ones, and its shifts of guests were 89% off. That of Si–H in silicon had the wrong sign, and no metal's line was checked."], "members": [{"member": "Mg_Cu(+1)", "note": "The Cu is on or near a site of its own, 2.8 Å from the nearest part of the defect, and has 2 O at 2.03 to 2.04 Å and 4 Cu at 2.32 to 2.62 Å.", "r²SCAN": 0.45, "HSE06": 0.58, "PBEsol": 0.42}, {"member": "Na_Cu(0)", "note": "The Cu is on or near a site of its own, 3.1 Å from the nearest part of the defect, and has 2 O at 1.83 to 1.84 Å. It was chosen for its initial-state shift.", "r²SCAN": 0.16, "HSE06": 0.18, "PBEsol": 0.15}, {"member": "Zn_Cu(+1)", "note": "The Cu is on or near a site of its own, 2.9 Å from the nearest part of the defect, and has 2 O at 1.83 Å. It was chosen for its initial-state shift.", "r²SCAN": 0.74, "HSE06": 0.82, "PBEsol": 0.71}, {"member": "Zn_Cu(-1)", "note": "The Cu is on or near a site of its own, 2.5 Å from the nearest part of the defect, and has 2 O at 1.89 Å and 1 Zn at 2.48 Å. With the hole the far atoms feel only part of the charge that they do of a hole in the perfect crystal (49% in r²SCAN, 71% in HSE06 and 49% in PBEsol). So some charge may have fallen towards that hole, or another final state may lie close by, and this shift is less sure.", "r²SCAN": -0.99, "HSE06": -1.41, "PBEsol": -0.82}], "agreement": {"margin": 0.1, "all methods": {"on_each_member's_sign": {"agree": 4, "disagree": 0}, "on_each_pair's_order": {"agree": 6, "disagree": 0}}, "HSE06 against r²SCAN": {"on_each_member's_sign": {"agree": 4, "disagree": 0}, "on_each_pair's_order": {"agree": 6, "disagree": 0}, "mean_difference": -0.0475, "mean_absolute_difference_as_percent_of_the_mean_size": 27.8, "mean_absolute_difference_in_changes_between_members_as_percent_of_their_mean_size": 31.2}, "PBEsol against r²SCAN": {"on_each_member's_sign": {"agree": 4, "disagree": 0}, "on_each_pair's_order": {"agree": 6, "disagree": 0}, "mean_difference": 0.025, "mean_absolute_difference_as_percent_of_the_mean_size": 10.3, "mean_absolute_difference_in_changes_between_members_as_percent_of_their_mean_size": 11.3}}}, {"quantity": "the O 1s shift of any O that is bonded to H, or else of the defect's own O, or else of the one whose bonds it changes most, or if our count of bonds finds none, of the one within 5.5 Å that has the largest initial-state shift, against its own site in the perfect crystal (or, if it's on none, the mean of the sites), in eV", "methods_and_checks": ["Each is a ΔSCF shift in VASP, with a whole core hole, on r²SCAN's structure in a cell of 120 sites, and is positive for a higher binding energy. A small v is a vacancy. This method missed its lab check: r²SCAN's shifts of hosts' atoms were a mean 56% off those measured for the same bonds at surfaces, at interfaces and in films, mostly too large at charged defects and too small at neutral ones, and its shifts of guests were 89% off. That of Si–H in silicon had the wrong sign, and no metal's line was checked."], "members": [{"member": "Mg_Cu(+1)", "note": "The O is on or near a site of its own, 1.6 Å from the nearest part of the defect, and has 3 Cu at 1.85 to 1.87 Å and 1 Mg at 1.94 Å.", "r²SCAN": 0.17, "HSE06": 0.2, "PBEsol": 0.11}, {"member": "Na_Cu(0)", "note": "The O is on or near a site of its own, 2.1 Å from the nearest part of the defect, and has 3 Cu at 1.81 Å and 1 Na at 2.10 Å.", "r²SCAN": -0.82, "HSE06": -0.85, "PBEsol": -0.83}, {"member": "Zn_Cu(+1)", "note": "The O is on or near a site of its own, 1.9 Å from the nearest part of the defect, and has 1 Zn at 1.85 Å and 3 Cu at 1.85 Å.", "r²SCAN": 0.8, "HSE06": 0.98, "PBEsol": 0.74}, {"member": "Zn_Cu(-1)", "note": "The O is on or near a site of its own, 2.0 Å from the nearest part of the defect, and has 3 Cu at 1.83 to 1.88 Å and 1 Zn at 1.98 Å. With the hole the far atoms feel only part of the charge that they do of a hole in the perfect crystal (65% in r²SCAN and 64% in PBEsol). So some charge may have fallen towards that hole, or another final state may lie close by, and this shift is less sure.", "r²SCAN": -1.07, "HSE06": -1.31, "PBEsol": -1.0}], "agreement": {"margin": 0.1, "all methods": {"on_each_member's_sign": {"agree": 4, "disagree": 0}, "on_each_pair's_order": {"agree": 6, "disagree": 0}}, "HSE06 against r²SCAN": {"on_each_member's_sign": {"agree": 4, "disagree": 0}, "on_each_pair's_order": {"agree": 6, "disagree": 0}, "mean_difference": -0.015, "mean_absolute_difference_as_percent_of_the_mean_size": 16.8, "mean_absolute_difference_in_changes_between_members_as_percent_of_their_mean_size": 20.0}, "PBEsol against r²SCAN": {"on_each_member's_sign": {"agree": 4, "disagree": 0}, "on_each_pair's_order": {"agree": 6, "disagree": 0}, "mean_difference": -0.015, "mean_absolute_difference_as_percent_of_the_mean_size": 7.0, "mean_absolute_difference_in_changes_between_members_as_percent_of_their_mean_size": 6.7}}}]}